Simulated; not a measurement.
{"material": "P4₂/mnm MgF₂(110) on R3m GeTe(11-20)", "family": "junctions of semiconductors and insulators", "design": {"substrate": "GeTe", "film": "MgF2", "fit": 1}, "method": "One abrupt interface between two stoichiometric slabs in vacuum, at 0 K, with the film strained to the substrate. Indices are on the axes of each space group's standard setting. Each crystal was relaxed beforehand in r²SCAN+rVV10 in VASP. The learned potential PET-MAD ranked its faces and endings, and with D3 chose the arrangement, and but for magnetic metals and some other magnets set the film's thinning and inner displacements and each slab's far face, which DFT holds as they are. r²SCAN+rVV10 in our DFT code (PAW, 480 eV, dipole correction) relaxed up to 6 Å on each side of the interface, and the same atoms of each slab alone, for up to three pairs of endings. The values are those of the pair with the highest work of separation less the cost of its two cuts, which is the potential's less what the bare slabs gain in DFT. Band edges are those of the unstrained bulk crystals in HSE06, plus any spin–orbit shift, lined up by the atoms' potentials in each slab's middle, and followed to the interface along any field there. The spin–orbit shifts of GeTe are HSE06's own, on that build. They're how far the whole zone's edges move, against the mean potential, when the coupling is turned on.", "check_against_measurements": {"summary": "The valence offsets were compared with published measurements on 103 pairs, whatever face was measured, and the conduction offsets on 40, many of them derived from measured gaps. They were 0.91 and 0.93 eV off (root mean square). Half of the valence offsets were within 0.38 eV, but 19 missed by over 1 eV, and the worst by 3.9 eV. Sorted afterwards, those with a face that is said to be made neutral by a partly filled plane, or with a warning of a field, did no better than predicting no change, and those with a gap of over 6 eV were about 1.2 eV off. The work and the dipole are unchecked. About a fifth of the library was added after this comparison: most of its magnets, ordered alloys and semimetals, every crystal of over 24 atoms, and those with Pr, Nd or a noble gas.", "properties": {"valence offset": {"bar": "missed, with a mean error in a change of 0.92 eV, against a bar of 0.35 and 1.76 for predicting no change", "least_change_taken_as_resolved": "0.95 eV"}, "conduction offset": {"bar": "missed, with a mean error in a change of 0.70 eV, against a bar of 0.35 and 1.42 for predicting no change", "least_change_taken_as_resolved": "0.95 eV"}}}, "known_limit": "Our DFT code often warns that a k-mesh, which is shifted off Γ, lacks the crystal's symmetry. For 107 bulk crystals with that warning, the HSE06 gaps were within 0.1 eV of VASP's. Its effect on the slabs is untested.", "warnings": ["Nothing tests how far the two crystals would react in time, or whether this interface could be grown. Other faces, endings or oxygen contents can give very different values."], "caution": "Some of these results are doubtful; see the notes after them.", "substrate": {"formula": "GeTe", "space_group": "R3m", "lattice_lengths_A": [4.177, 4.177, 10.751], "face": "(11-20)", "cells_in_the_ending": 1, "outer_planes_before_relaxing": "GeTe, GeTe at 2.1 Å", "on_the_relaxed_bare_face": "each element's outermost atom lies at a depth of 0.0 Å for Te and 0.2 Å for Ge", "hse06_gap_eV": 0.6, "r2scan_rvv10_gap_without_spin_orbit_coupling_eV": 0.55, "spin_orbit_coupling_included": true, "bare_ionisation_energy_eV": 4.67, "bare_electron_affinity_eV": 4.07}, "film": {"formula": "MgF2", "space_group": "P4_2/mnm", "lattice_lengths_A": [4.586, 4.586, 3.027], "face": "(110)", "cells_in_the_ending": 1, "outer_planes_before_relaxing": "F, Mg₂F₂ at 1.3 Å, F at 2.6 Å", "on_the_relaxed_bare_face": "each element's outermost atom lies at a depth of 0.0 Å for F and 1.1 Å for Mg", "note": "The lattice lengths are the unstrained crystal's, and the bare levels the strained film's.", "hse06_gap_eV": 9.63, "r2scan_rvv10_gap_without_spin_orbit_coupling_eV": 8.14, "spin_orbit_coupling_included": false, "bare_ionisation_energy_eV": 11.44, "bare_electron_affinity_eV": 1.81}, "fit": "4 cells of MgF₂(110) on 3 of GeTe(11-20), with [001] along [2-201], in 77.8 Å² and 210 atoms; the film is strained by +1.9% and −2.8% in the plane and +0.4% along its normal", "values": {"valence_offset_eV": -6.63, "conduction_offset_eV": 2.4, "work_of_separation_J_per_m2": 0.24, "shortest_distance_across_A": 2.68, "interface_dipole_eV": 0.14, "alignment": "straddling (type I), with the lower conduction edge in GeTe and the higher valence edge in GeTe"}, "standard_errors": {}, "definitions": {"valence_offset_eV": "The film's valence edge less the substrate's.", "conduction_offset_eV": "The film's conduction edge less the substrate's.", "work_of_separation_J_per_m2": "The energy to part the interface into two relaxed slabs, with the film still strained.", "shortest_distance_across_A": "The shortest distance between an atom of the substrate and one of the film.", "interface_dipole_eV": "How far joining raises the film's levels against the substrate's, from where a common vacuum level puts them."}, "search": ["the learned potential PET-MAD, with D3's dispersion, relaxed 32 placings, and has a work of separation of 0.31 J/m² for this one", "GeTe ends, before relaxing and in one cell of its face, in GeTe, GeTe at 2.1 Å", "MgF₂ ends, before relaxing and in one cell of its face, in F, Mg₂F₂ at 1.3 Å, F at 2.6 Å"], "other_endings": [], "bonding": "shortest distance across 2.68 Å (F–Ge, the film's atom first); contacts within 1.17 times their covalent radii and 0.7 Å of both atoms' shortest: none", "structure": {"cell_A": [[0.281, 6.002, 0.0], [-12.958, 0.0, 0.0], [0.0, 0.0, 56.0]], "symbols": "Ge Te Ge Te Ge Te Ge Te Ge Te Ge Te Ge Te Ge Te Ge Te Ge Te Ge Te Ge Te Ge Te Ge Te Ge Te Ge Te Ge Te Ge Te Ge Te Ge Te Ge Te Ge Te Ge Te Ge Te Ge Te Ge Te Ge Te Ge Te Ge Te Ge Te Ge Te Ge Te Ge Te F Mg Mg F F F F Mg Mg F F F F Mg Mg F F F F Mg Mg F F F F Mg Mg F F F F Mg Mg F F F F Mg Mg F F F F Mg Mg F F F F Mg Mg F F F F Mg Mg F F F F Mg Mg F F F F Mg Mg F F F F Mg Mg F F F F Mg Mg F F F F Mg Mg F F F F Mg Mg F F F F Mg Mg F F F F Mg Mg F F F F Mg Mg F F F F Mg Mg F F F F Mg Mg F F F F Mg Mg F F F F Mg Mg F F F F Mg Mg F F F", "substrate_atoms": 66, "positions_from_the_learned_potential_A": [[-4.62, 0.07, 7.2], [-4.53, 2.76, 6.93], [-6.56, 2.94, 8.81], [-6.56, 5.78, 9.0], [-4.41, 0.08, 11.28], [-4.5, 2.79, 11.2], [-6.36, 2.99, 13.26], [-6.51, 5.79, 13.26], [-4.06, 5.99, 15.35], [-4.49, 2.79, 15.35], [-6.36, 2.99, 17.44], [-6.51, 5.79, 17.44], [-4.06, 5.99, 19.53], [-4.49, 2.79, 19.53], [-6.36, 2.99, 21.61], [-6.51, 5.79, 21.61], [-4.41, 0.08, 23.63], [-4.42, 2.79, 23.61], [-6.56, 2.91, 25.79], [-6.54, 5.77, 25.77], [-4.61, 0.15, 27.83], [-4.71, 2.83, 27.79], [-0.3, 0.07, 7.2], [-0.21, 2.76, 6.93], [-2.24, 2.94, 8.81], [-2.24, 5.78, 9.0], [-0.09, 0.08, 11.28], [-0.18, 2.79, 11.2], [-2.04, 2.99, 13.26], [-2.19, 5.79, 13.26], [0.26, 5.99, 15.35], [-0.17, 2.79, 15.35], [-2.04, 2.99, 17.44], [-2.19, 5.79, 17.44], [0.26, 5.99, 19.53], [-0.17, 2.79, 19.53], [-2.04, 2.99, 21.61], [-2.19, 5.79, 21.61], [-0.08, 0.1, 23.63], [-0.19, 2.81, 23.7], [-2.25, 2.99, 26.19], [-2.18, 5.83, 26.06], [-0.25, 0.1, 27.86], [-0.18, 2.8, 28.08], [-8.94, 0.07, 7.2], [-8.85, 2.76, 6.93], [-10.88, 2.94, 8.81], [-10.87, 5.78, 9.0], [-8.73, 0.08, 11.28], [-8.82, 2.79, 11.2], [-10.68, 2.99, 13.26], [-10.83, 5.79, 13.26], [-8.38, 5.99, 15.35], [-8.81, 2.79, 15.35], [-10.68, 2.99, 17.44], [-10.83, 5.79, 17.44], [-8.38, 5.99, 19.53], [-8.81, 2.79, 19.53], [-10.68, 2.99, 21.61], [-10.83, 5.79, 21.61], [-8.7, 0.06, 23.64], [-8.85, 2.81, 23.65], [-10.81, 2.98, 26.03], [-10.9, 5.83, 25.98], [-8.87, 0.11, 27.7], [-8.64, 2.79, 27.71], [-6.85, 0.15, 49.07], [-3.6, 0.14, 47.64], [-6.77, 1.65, 47.91], [-4.76, 1.67, 47.86], [-2.3, 1.61, 47.86], [-6.84, 0.15, 46.5], [-3.6, 0.14, 45.74], [-6.84, 0.14, 44.52], [-3.53, 1.64, 44.43], [-1.58, 1.68, 44.48], [-5.49, 1.61, 44.48], [-3.6, 0.14, 43.18], [-6.84, 0.14, 42.5], [-3.6, 0.14, 41.21], [-6.77, 1.64, 41.21], [-4.81, 1.68, 41.21], [-2.25, 1.61, 41.21], [-6.84, 0.14, 39.92], [-3.6, 0.14, 39.24], [-6.84, 0.14, 37.95], [-3.53, 1.64, 37.95], [-1.57, 1.68, 37.95], [-5.49, 1.61, 37.95], [-3.6, 0.14, 36.66], [-6.84, 0.14, 35.99], [-3.6, 0.15, 34.68], [-6.77, 1.65, 34.74], [-4.83, 1.67, 34.67], [-2.26, 1.62, 34.66], [-6.84, 0.14, 33.42], [-3.64, 0.15, 32.67], [-6.85, 0.14, 31.53], [-3.52, 1.66, 31.34], [-1.54, 1.64, 31.37], [-5.53, 1.61, 31.27], [-3.58, 0.16, 30.07], [-0.37, 0.15, 49.07], [-10.08, 0.14, 47.64], [-0.29, 1.65, 47.91], [-11.24, 1.67, 47.86], [-8.78, 1.61, 47.86], [-0.36, 0.15, 46.5], [-10.08, 0.14, 45.74], [-0.36, 0.14, 44.52], [-10.01, 1.64, 44.43], [-8.06, 1.68, 44.48], [-11.97, 1.61, 44.48], [-10.08, 0.14, 43.18], [-0.36, 0.14, 42.5], [-10.08, 0.14, 41.21], [-0.29, 1.64, 41.21], [-11.29, 1.68, 41.21], [-8.73, 1.61, 41.21], [-0.36, 0.14, 39.92], [-10.08, 0.14, 39.24], [-0.36, 0.14, 37.95], [-10.01, 1.64, 37.95], [-8.05, 1.68, 37.95], [-11.97, 1.61, 37.95], [-10.08, 0.14, 36.66], [-0.36, 0.14, 35.99], [-10.08, 0.14, 34.68], [-0.3, 1.65, 34.72], [-11.29, 1.68, 34.66], [-8.72, 1.61, 34.68], [-0.37, 0.14, 33.45], [-10.03, 0.14, 32.68], [-0.36, 0.14, 31.55], [-10.03, 1.64, 31.34], [-8.0, 1.67, 31.25], [-12.02, 1.59, 31.39], [-10.13, 0.15, 30.1], [-6.71, 3.15, 49.07], [-3.46, 3.15, 47.64], [-6.63, 4.65, 47.91], [-4.62, 4.68, 47.86], [-2.16, 4.61, 47.86], [-6.7, 3.15, 46.5], [-3.46, 3.14, 45.74], [-6.7, 3.15, 44.52], [-3.39, 4.64, 44.43], [-1.44, 4.68, 44.48], [-5.35, 4.61, 44.48], [-3.46, 3.14, 43.18], [-6.7, 3.14, 42.5], [-3.46, 3.15, 41.21], [-6.63, 4.65, 41.21], [-4.67, 4.68, 41.21], [-2.11, 4.61, 41.21], [-6.7, 3.14, 39.92], [-3.46, 3.14, 39.24], [-6.7, 3.15, 37.95], [-3.39, 4.65, 37.95], [-1.43, 4.68, 37.95], [-5.35, 4.61, 37.95], [-3.46, 3.14, 36.66], [-6.7, 3.14, 35.99], [-3.47, 3.15, 34.68], [-6.63, 4.64, 34.74], [-4.68, 4.68, 34.67], [-2.11, 4.62, 34.66], [-6.7, 3.15, 33.39], [-3.52, 3.16, 32.7], [-6.7, 3.15, 31.48], [-3.37, 4.66, 31.34], [-1.39, 4.71, 31.34], [-5.39, 4.63, 31.25], [-3.3, 3.16, 30.19], [-0.23, 3.15, 49.07], [-9.94, 3.15, 47.64], [-0.15, 4.65, 47.91], [-11.1, 4.68, 47.86], [-8.64, 4.61, 47.86], [-0.22, 3.15, 46.5], [-9.94, 3.14, 45.74], [-0.22, 3.15, 44.52], [-9.87, 4.64, 44.43], [-7.92, 4.68, 44.48], [-11.83, 4.61, 44.48], [-9.94, 3.14, 43.18], [-0.22, 3.14, 42.5], [-9.94, 3.15, 41.21], [-0.15, 4.65, 41.21], [-11.15, 4.68, 41.21], [-8.59, 4.61, 41.21], [-0.22, 3.14, 39.92], [-9.94, 3.14, 39.24], [-0.22, 3.15, 37.95], [-9.87, 4.65, 37.95], [-7.91, 4.68, 37.95], [-11.83, 4.61, 37.95], [-9.94, 3.14, 36.66], [-0.22, 3.14, 35.99], [-9.94, 3.14, 34.68], [-0.15, 4.64, 34.73], [-11.15, 4.67, 34.66], [-8.58, 4.62, 34.68], [-0.24, 3.15, 33.38], [-9.88, 3.15, 32.7], [-0.23, 3.14, 31.42], [-9.89, 4.65, 31.32], [-7.86, 4.68, 31.24], [-11.88, 4.63, 31.37], [-10.11, 3.15, 30.19]], "relaxed_positions_A": [[-4.62, 0.07, 7.2], [-4.53, 2.76, 6.93], [-6.56, 2.94, 8.81], [-6.56, 5.78, 9.0], [-4.41, 0.08, 11.28], [-4.5, 2.79, 11.2], [-6.36, 2.99, 13.26], [-6.51, 5.79, 13.26], [-4.06, 5.99, 15.35], [-4.49, 2.79, 15.35], [-6.36, 2.99, 17.44], [-6.51, 5.79, 17.44], [-4.06, 5.99, 19.53], [-4.49, 2.79, 19.53], [-6.36, 2.99, 21.61], [-6.51, 5.79, 21.61], [-4.41, 0.07, 23.6], [-4.44, 2.77, 23.63], [-6.6, 2.88, 25.8], [-6.57, 5.74, 25.71], [-4.71, 0.09, 27.69], [-4.74, 2.75, 27.76], [-0.3, 0.07, 7.2], [-0.21, 2.76, 6.93], [-2.24, 2.94, 8.81], [-2.24, 5.78, 9.0], [-0.09, 0.08, 11.28], [-0.18, 2.79, 11.2], [-2.04, 2.99, 13.26], [-2.19, 5.79, 13.26], [0.26, 5.99, 15.35], [-0.17, 2.79, 15.35], [-2.04, 2.99, 17.44], [-2.19, 5.79, 17.44], [0.26, 5.99, 19.53], [-0.17, 2.79, 19.53], [-2.04, 2.99, 21.61], [-2.19, 5.79, 21.61], [-0.11, 0.07, 23.59], [-0.21, 2.77, 23.74], [-2.27, 2.95, 26.14], [-2.23, 5.79, 25.98], [-0.28, 0.08, 27.78], [-0.22, 2.74, 28.04], [-8.94, 0.07, 7.2], [-8.85, 2.76, 6.93], [-10.88, 2.94, 8.81], [-10.87, 5.78, 9.0], [-8.73, 0.08, 11.28], [-8.82, 2.79, 11.2], [-10.68, 2.99, 13.26], [-10.83, 5.79, 13.26], [-8.38, 5.99, 15.35], [-8.81, 2.79, 15.35], [-10.68, 2.99, 17.44], [-10.83, 5.79, 17.44], [-8.38, 5.99, 19.53], [-8.81, 2.79, 19.53], [-10.68, 2.99, 21.61], [-10.83, 5.79, 21.61], [-8.75, 0.04, 23.58], [-8.88, 2.78, 23.68], [-10.82, 2.94, 25.96], [-10.91, 5.8, 25.9], [-8.88, 0.07, 27.62], [-8.69, 2.73, 27.7], [-6.85, 0.16, 49.08], [-3.61, 0.15, 47.65], [-6.78, 1.66, 47.92], [-4.76, 1.68, 47.87], [-2.31, 1.62, 47.87], [-6.84, 0.16, 46.51], [-3.61, 0.15, 45.75], [-6.85, 0.15, 44.53], [-3.54, 1.65, 44.45], [-1.59, 1.69, 44.49], [-5.49, 1.62, 44.49], [-3.61, 0.15, 43.19], [-6.85, 0.15, 42.51], [-3.61, 0.15, 41.22], [-6.78, 1.65, 41.22], [-4.82, 1.69, 41.22], [-2.26, 1.62, 41.22], [-6.85, 0.15, 39.93], [-3.61, 0.15, 39.25], [-6.85, 0.15, 37.96], [-3.54, 1.65, 37.96], [-1.58, 1.69, 37.96], [-5.5, 1.62, 37.96], [-3.61, 0.15, 36.67], [-6.85, 0.15, 36.0], [-3.61, 0.16, 34.68], [-6.78, 1.66, 34.73], [-4.83, 1.69, 34.7], [-2.26, 1.63, 34.69], [-6.85, 0.15, 33.41], [-3.66, 0.17, 32.7], [-6.86, 0.16, 31.5], [-3.52, 1.67, 31.33], [-1.55, 1.66, 31.43], [-5.54, 1.62, 31.3], [-3.56, 0.18, 30.12], [-0.37, 0.16, 49.08], [-10.09, 0.15, 47.65], [-0.3, 1.66, 47.92], [-11.24, 1.68, 47.87], [-8.79, 1.62, 47.87], [-0.37, 0.16, 46.51], [-10.09, 0.15, 45.75], [-0.37, 0.15, 44.53], [-10.02, 1.65, 44.45], [-8.06, 1.69, 44.49], [-11.97, 1.62, 44.49], [-10.09, 0.15, 43.19], [-0.37, 0.15, 42.51], [-10.09, 0.15, 41.22], [-0.3, 1.65, 41.22], [-11.3, 1.69, 41.22], [-8.73, 1.62, 41.22], [-0.37, 0.15, 39.93], [-10.09, 0.15, 39.25], [-0.37, 0.15, 37.96], [-10.02, 1.65, 37.96], [-8.06, 1.69, 37.96], [-11.97, 1.62, 37.96], [-10.09, 0.15, 36.67], [-0.37, 0.15, 36.0], [-10.09, 0.15, 34.68], [-0.3, 1.66, 34.72], [-11.3, 1.69, 34.69], [-8.73, 1.62, 34.71], [-0.37, 0.15, 33.46], [-10.04, 0.15, 32.7], [-0.37, 0.15, 31.54], [-10.05, 1.66, 31.33], [-8.02, 1.69, 31.27], [-12.03, 1.6, 31.43], [-10.16, 0.17, 30.13], [-6.71, 3.16, 49.08], [-3.47, 3.16, 47.65], [-6.64, 4.66, 47.92], [-4.62, 4.69, 47.87], [-2.17, 4.62, 47.87], [-6.7, 3.16, 46.51], [-3.47, 3.15, 45.75], [-6.71, 3.16, 44.53], [-3.4, 4.66, 44.45], [-1.44, 4.69, 44.49], [-5.35, 4.62, 44.49], [-3.47, 3.15, 43.19], [-6.71, 3.15, 42.51], [-3.47, 3.16, 41.22], [-6.64, 4.66, 41.22], [-4.68, 4.69, 41.22], [-2.11, 4.62, 41.22], [-6.71, 3.15, 39.93], [-3.47, 3.15, 39.25], [-6.71, 3.16, 37.96], [-3.4, 4.66, 37.96], [-1.44, 4.69, 37.96], [-5.35, 4.62, 37.96], [-3.47, 3.15, 36.67], [-6.71, 3.15, 36.0], [-3.47, 3.16, 34.68], [-6.64, 4.65, 34.73], [-4.69, 4.7, 34.71], [-2.12, 4.63, 34.69], [-6.71, 3.16, 33.4], [-3.53, 3.17, 32.72], [-6.71, 3.16, 31.46], [-3.38, 4.68, 31.33], [-1.4, 4.71, 31.39], [-5.4, 4.64, 31.27], [-3.29, 3.18, 30.21], [-0.23, 3.16, 49.08], [-9.94, 3.16, 47.65], [-0.16, 4.66, 47.92], [-11.1, 4.69, 47.87], [-8.65, 4.62, 47.87], [-0.23, 3.16, 46.51], [-9.94, 3.15, 45.75], [-0.23, 3.16, 44.53], [-9.88, 4.66, 44.45], [-7.92, 4.69, 44.49], [-11.83, 4.62, 44.49], [-9.95, 3.15, 43.19], [-0.23, 3.15, 42.51], [-9.95, 3.16, 41.22], [-0.16, 4.66, 41.22], [-11.16, 4.69, 41.22], [-8.59, 4.62, 41.22], [-0.23, 3.15, 39.93], [-9.95, 3.15, 39.25], [-0.23, 3.16, 37.96], [-9.88, 4.66, 37.96], [-7.92, 4.69, 37.96], [-11.83, 4.62, 37.96], [-9.95, 3.15, 36.67], [-0.23, 3.15, 36.0], [-9.94, 3.16, 34.68], [-0.16, 4.65, 34.72], [-11.16, 4.69, 34.69], [-8.59, 4.63, 34.71], [-0.24, 3.16, 33.4], [-9.88, 3.16, 32.72], [-0.24, 3.15, 31.42], [-9.91, 4.67, 31.32], [-7.88, 4.69, 31.26], [-11.89, 4.64, 31.4], [-10.14, 3.16, 30.21]], "largest_force_eV_per_A": 0.02}, "notes_on_the_results": {"warnings": ["The comparison with measurements had no search of the whole zone, and took every spin–orbit shift from r²SCAN, so it doesn't test how the edges of GeTe are found here."]}, "run_times": ["structure search with the learned potential PET-MAD and D3 (210 atoms): 401 s on 16 vCPUs (AMD EPYC).", "r²SCAN+rVV10 potentials and edges of a bulk crystal in our DFT code, 2 runs (2 to 6 atoms): 3 to 11 s each on 16 vCPUs (AMD EPYC).", "HSE06 band edges of a bulk crystal in our DFT code, 2 runs (2 to 6 atoms): 5 to 11 s each on 16 vCPUs (AMD EPYC, Intel Xeon).", "r²SCAN+rVV10 relaxation of a slab in our DFT code, 3 runs (66 to 210 atoms): 109 to 868 s each on 16 vCPUs (AMD EPYC).", "r²SCAN+rVV10 single point of a slab in our DFT code, 3 runs (66 to 210 atoms): 48 to 230 s each on 16 vCPUs (AMD EPYC, Intel Xeon).", "HSE06 band edges of GeTe, at listed points and over the zone, in our DFT code (2 atoms): 11 s on 16 vCPUs (AMD EPYC).", "HSE06 band edges of GeTe over the zone, without and with spin–orbit coupling, each started from r²SCAN, in our DFT code (2 atoms): 110 s on 16 vCPUs (Intel Xeon).", "HSE06 band edges of MgF₂, at listed points and over the zone, in our DFT code (6 atoms): 9 s on 16 vCPUs (AMD EPYC)."]}